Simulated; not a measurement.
{"material": "Pnma IrSi(010) on P-4m2 Ga₂AsP(100) [zincblende (110)]", "family": "metals on semiconductors and insulators", "design": {"substrate": "Ga2AsP", "film": "IrSi", "fit": 1}, "method": "One abrupt interface between two stoichiometric slabs in vacuum, at 0 K, with the film strained to the substrate. Indices are on the axes of each space group's standard setting. Each crystal was relaxed beforehand in r²SCAN+rVV10 in VASP. The learned potential PET-MAD ranked its faces and endings, and with D3 chose the arrangement, and but for magnetic metals and some other magnets set the film's thinning and inner displacements and each slab's far face, which DFT holds as they are. r²SCAN+rVV10 in our DFT code (PAW, 480 eV, dipole correction) relaxed up to 6 Å on each side of the interface, and the same atoms of each slab alone, for up to three pairs of endings. The values are those of the pair with the highest work of separation less the cost of its two cuts, which is the potential's less what the bare slabs gain in DFT. Band edges are those of the unstrained bulk crystals in HSE06, plus any spin–orbit shift from r²SCAN in VASP, lined up by the atoms' potentials in each slab's middle, and followed to the interface along any field there.", "check_against_measurements": {"summary": "The barriers were compared with published measurements on 249 pairs, whatever face was measured and with a pair's two barriers related by its measured gap, and were 0.45 eV off for electrons and 0.53 for holes (root mean square), with the largest misses on wide gaps. Their differences between two substrates under one metal beat predicting none, though for electrons only narrowly without the gaps of over 5 eV, but those between two metals on one substrate didn't: they were 0.44 eV off against 0.38, though 70% of those measured at 0.2 eV or more had the right sign. The works were compared with those of 62 pairs, mostly from liquid drops on ceramics or glass and then raised by 28% (the median by which the solid metals' calculated surface energies exceed their liquids' measured surface tensions), and were 0.76 J/m² too high on average, most of all on nitrides, SiC and diamond, and their differences were worse than predicting none (1.04 against 0.54 J/m²). The dipole is unchecked. Where two metals' barriers were calculated to differ by 0.65 eV or more, the measured difference was typically a third of that, so a ranking of metals is the calculation's, and may not hold in real contacts. The 25 electron barriers that were calculated at 0.6 eV or less, with 1.5 eV or more for holes, were 0.5 eV too low on average. About a fifth of the library was added after this comparison: most of its magnets, ordered alloys and semimetals, every crystal of over 24 atoms, and those with Pr, Nd or a noble gas. Eleven electron barriers with those metals, seven of them Cr's, were then 0.77 eV off, or 0.43 without Cr on BN, which was 2.2 eV too low. Three more were stopped unfinished.", "properties": {"electron barrier": {"bar": "missed, with an error in a change of substrate of 0.63 eV, against a bar of 0.40 and 1.31 for predicting no change", "least_change_taken_as_resolved": "0.65 eV"}, "hole barrier": {"bar": "missed, with an error in a change of substrate of 0.80 eV, against a bar of 0.40 and 1.71 for predicting no change", "least_change_taken_as_resolved": "0.8 eV"}}, "failed": {"a barrier's change between two metals on one substrate": "an error of 0.44 eV, against a bar of 0.40 and 0.38 for predicting no change", "work of separation": "an error in a change of 1.04 J/m², against a bar of 0.45 and 0.54 for predicting no change"}}, "known_limit": "Against measurements of liquid metals on crystals with a gap, this method's works of separation did worse than predicting no change. They are those of ideal, clean faces, and can be many times the measured ones, above all on diamond, SiC and nitrides.", "warnings": ["Under this face, Ga₂AsP's ordered cell has planes with unlike shares of As and P, where a random alloy's are alike. So its bare levels and the values belong to this ordering and ending, and needn't be the alloy's.", "Ga₂AsP is a small ordered cell, which stands for a crystal whose mixed atoms are usually disordered. Its gap and band edges may differ from a random one's by a few tenths of an eV.", "Nothing tests how far the two crystals would react in time, or whether this interface could be grown. Other faces, endings or oxygen contents can give very different values."], "substrate": {"formula": "Ga2AsP", "space_group": "P-4m2", "lattice_lengths_A": [3.912, 3.912, 5.561], "face": "(100)", "cells_in_the_ending": 1, "outer_planes_before_relaxing": "GaP, GaAs at 2.0 Å", "on_the_relaxed_bare_face": "each element's outermost atom lies at a depth of 0.0 Å for P, 0.5 Å for Ga and 2.1 Å for As", "hse06_gap_eV": 1.76, "r2scan_rvv10_gap_without_spin_orbit_coupling_eV": 1.45, "spin_orbit_coupling_included": true, "bare_ionisation_energy_eV": 5.4, "bare_electron_affinity_eV": 3.64}, "film": {"formula": "IrSi", "space_group": "Pnma", "lattice_lengths_A": [5.529, 3.248, 6.244], "face": "(010)", "cells_in_the_ending": 1, "outer_planes_before_relaxing": "Ir₂Si₂, Ir₂Si₂ at 1.6 Å", "on_the_relaxed_bare_face": "each element's outermost atom lies at a depth of 0.0 Å for Si and 0.2 Å for Ir", "note": "The lattice lengths are the unstrained crystal's, and the bare levels the strained film's.", "bare_work_function_eV": 5.05}, "fit": "3 cells of IrSi(010) on 5 of Ga₂AsP(100), with [100] along [001], in 108.8 Å² and 216 atoms; the film is strained by +4.4% and +0.6% in the plane and −5.5% along its normal", "values": {"electron_barrier_eV": 1.08, "hole_barrier_eV": 0.68, "work_of_separation_J_per_m2": 1.94, "shortest_distance_across_A": 2.23, "interface_dipole_eV": 0.33}, "standard_errors": {}, "definitions": {"electron_barrier_eV": "The substrate's conduction edge less the Fermi level.", "hole_barrier_eV": "The Fermi level less the substrate's valence edge.", "work_of_separation_J_per_m2": "The energy to part the interface into two relaxed slabs, with the film still strained.", "shortest_distance_across_A": "The shortest distance between an atom of the substrate and one of the film.", "interface_dipole_eV": "How far joining raises the film's levels against the substrate's, from where a common vacuum level puts them."}, "search": ["the learned potential PET-MAD, with D3's dispersion, relaxed 32 placings of 2 pairs of endings, and has a work of separation of 1.92 J/m² for this one", "Ga₂AsP ends, before relaxing and in one cell of its face, in GaP, GaAs at 2.0 Å", "IrSi ends, before relaxing and in one cell of its face, in Ir₂Si₂, Ir₂Si₂ at 1.6 Å", "Ga₂AsP's indices are on its ordered cell's axes, and its (100) is the (110) face of its parent zincblende"], "other_endings": ["in the same DFT with Ga₂AsP ending in GaAs, GaP at 2.0 Å, which ranks 0.19 J/m² behind: electron barrier 1.20 eV, hole barrier 0.56 eV, dipole +0.23 eV and work of separation 1.74 J/m², with a bare ionisation energy of 5.38 eV for Ga₂AsP and Si–Ga nearest across (its joined cell's furthest atom, of Ga, moved 0.81 Å)"], "bonding": "shortest distance across 2.23 Å (Si–P, the film's atom first); contacts within 1.17 times their covalent radii and 0.7 Å of both atoms' shortest: Si–P 2.8 per nm² at 2.23–2.33 Å, Ir–P 4.6 per nm² at 2.29–2.69 Å, Si–Ga 2.8 per nm² at 2.34–2.37 Å, Ir–Ga 2.8 per nm² at 2.45–2.61 Å", "structure": {"cell_A": [[0.0, 5.561, 0.0], [-19.561, 0.0, 0.0], [0.0, 0.0, 48.0]], "symbols": "Ga As Ga P Ga As Ga P Ga As Ga P Ga As Ga P Ga As Ga P Ga As Ga P Ga As Ga P Ga As Ga P Ga As Ga P Ga As Ga P Ga As Ga P Ga As Ga P Ga As Ga P Ga As Ga P Ga As Ga P Ga As Ga P Ga As Ga P Ga As Ga P Ga As Ga P Ga As Ga P Ga As Ga P Ga As Ga P Ga As Ga P Ga As Ga P Ga As Ga P Ga As Ga P Ga As Ga P Ga As Ga P Ga As Ga P Ga As Ga P Ir Ir Si Si Ir Ir Si Si Ir Ir Si Si Ir Ir Si Si Ir Ir Si Si Ir Ir Si Si Ir Ir Si Si Ir Ir Si Si Ir Ir Si Si Ir Ir Si Si Ir Ir Si Si Ir Ir Si Si Ir Ir Si Si Ir Ir Si Si Ir Ir Si Si Ir Ir Si Si Ir Ir Si Si Ir Ir Si Si Ir Ir Si Si Ir Ir Si Si Ir Ir Si Si Ir Ir Si Si Ir Ir Si Si Ir Ir Si Si", "substrate_atoms": 120, "positions_from_the_learned_potential_A": [[-13.69, 4.55, 7.47], [-15.65, 0.17, 6.73], [-15.64, 1.43, 8.85], [-13.69, 2.78, 9.0], [-13.69, 4.15, 10.95], [-15.65, 0.04, 10.89], [-15.65, 1.44, 12.88], [-13.69, 2.78, 12.88], [-13.69, 4.12, 14.84], [-15.65, 0.0, 14.84], [-15.65, 1.44, 16.79], [-13.69, 2.78, 16.79], [-13.69, 4.12, 18.75], [-15.65, 0.0, 18.75], [-15.65, 1.44, 20.7], [-13.69, 2.78, 20.7], [-13.69, 4.12, 22.66], [-15.65, 0.0, 22.66], [-15.66, 1.47, 24.59], [-13.69, 2.77, 24.57], [-13.64, 4.16, 26.49], [-15.63, 5.52, 26.46], [-15.54, 1.38, 28.35], [-13.56, 2.66, 28.29], [-9.78, 4.55, 7.47], [-11.74, 0.17, 6.73], [-11.73, 1.43, 8.85], [-9.78, 2.78, 9.0], [-9.78, 4.15, 10.95], [-11.73, 0.04, 10.89], [-11.74, 1.44, 12.88], [-9.78, 2.78, 12.88], [-9.78, 4.12, 14.84], [-11.74, 0.0, 14.84], [-11.74, 1.44, 16.79], [-9.78, 2.78, 16.79], [-9.78, 4.12, 18.75], [-11.74, 0.0, 18.75], [-11.74, 1.44, 20.7], [-9.78, 2.78, 20.7], [-9.78, 4.12, 22.66], [-11.74, 0.0, 22.66], [-11.74, 1.44, 24.57], [-9.78, 2.74, 24.56], [-9.81, 4.06, 26.49], [-11.69, 5.54, 26.46], [-11.68, 1.31, 28.45], [-9.86, 2.85, 28.51], [-5.87, 4.55, 7.47], [-7.82, 0.17, 6.73], [-7.82, 1.43, 8.85], [-5.86, 2.78, 9.0], [-5.86, 4.15, 10.95], [-7.82, 0.04, 10.89], [-7.82, 1.44, 12.88], [-5.87, 2.78, 12.88], [-5.87, 4.12, 14.84], [-7.82, 0.0, 14.84], [-7.82, 1.44, 16.79], [-5.87, 2.78, 16.79], [-5.87, 4.12, 18.75], [-7.82, 0.0, 18.75], [-7.82, 1.44, 20.7], [-5.87, 2.78, 20.7], [-5.87, 4.12, 22.66], [-7.82, 0.0, 22.66], [-7.82, 1.44, 24.59], [-5.86, 2.77, 24.62], [-5.92, 4.11, 26.58], [-7.88, 5.47, 26.46], [-8.07, 1.29, 28.37], [-6.16, 2.71, 28.46], [-1.96, 4.55, 7.47], [-3.91, 0.17, 6.73], [-3.91, 1.43, 8.85], [-1.95, 2.78, 9.0], [-1.95, 4.15, 10.95], [-3.91, 0.04, 10.89], [-3.91, 1.44, 12.88], [-1.96, 2.78, 12.88], [-1.96, 4.12, 14.84], [-3.91, 0.0, 14.84], [-3.91, 1.44, 16.79], [-1.96, 2.78, 16.79], [-1.96, 4.12, 18.75], [-3.91, 0.0, 18.75], [-3.91, 1.44, 20.7], [-1.96, 2.78, 20.7], [-1.96, 4.12, 22.66], [-3.91, 0.0, 22.66], [-3.91, 1.42, 24.64], [-1.96, 2.8, 24.68], [-1.95, 4.16, 26.68], [-3.96, 5.54, 26.62], [-4.28, 1.29, 28.62], [-2.16, 2.89, 28.8], [-17.61, 4.55, 7.47], [-19.56, 0.17, 6.73], [-19.55, 1.43, 8.85], [-17.6, 2.78, 9.0], [-17.6, 4.15, 10.95], [-19.56, 0.04, 10.89], [0.0, 1.44, 12.88], [-17.61, 2.78, 12.88], [-17.61, 4.12, 14.84], [0.0, 0.0, 14.84], [0.0, 1.44, 16.79], [-17.61, 2.78, 16.79], [-17.61, 4.12, 18.75], [0.0, 0.0, 18.75], [0.0, 1.44, 20.7], [-17.61, 2.78, 20.7], [-17.61, 4.12, 22.66], [0.0, 0.0, 22.66], [-0.01, 1.43, 24.66], [-17.64, 2.79, 24.64], [-17.6, 4.18, 26.59], [-19.56, 0.09, 26.73], [-18.91, 1.36, 28.78], [-17.22, 3.03, 28.59], [-12.32, 4.03, 41.06], [-12.88, 1.25, 41.06], [-7.92, 5.04, 41.26], [-10.75, 2.26, 41.27], [-9.58, 4.01, 39.88], [-9.1, 1.23, 39.88], [-13.9, 2.95, 39.8], [-11.29, 0.17, 39.8], [-12.31, 3.99, 38.16], [-12.88, 1.21, 38.16], [-8.09, 5.04, 38.25], [-10.58, 2.26, 38.26], [-9.61, 3.99, 36.7], [-9.07, 1.22, 36.7], [-13.85, 2.94, 36.7], [-11.32, 0.16, 36.7], [-12.32, 3.98, 35.16], [-12.87, 1.2, 35.18], [-8.1, 5.04, 35.14], [-10.6, 2.25, 35.13], [-9.6, 3.98, 33.58], [-9.09, 1.2, 33.63], [-13.83, 2.91, 33.58], [-11.36, 0.15, 33.56], [-12.34, 3.98, 31.97], [-12.87, 1.2, 32.04], [-8.01, 4.99, 32.02], [-10.63, 2.22, 31.96], [-9.56, 3.85, 30.62], [-8.92, 1.11, 30.72], [-13.99, 2.93, 30.47], [-11.22, 0.08, 30.46], [-5.8, 4.03, 41.06], [-6.36, 1.25, 41.06], [-1.4, 5.04, 41.26], [-4.23, 2.26, 41.27], [-3.06, 4.01, 39.88], [-2.58, 1.23, 39.88], [-7.38, 2.95, 39.8], [-4.77, 0.17, 39.8], [-5.79, 3.99, 38.16], [-6.36, 1.21, 38.16], [-1.57, 5.04, 38.25], [-4.06, 2.26, 38.26], [-3.09, 3.99, 36.7], [-2.55, 1.22, 36.7], [-7.33, 2.94, 36.7], [-4.8, 0.16, 36.7], [-5.8, 3.99, 35.18], [-6.36, 1.2, 35.2], [-1.55, 5.04, 35.17], [-4.09, 2.26, 35.16], [-3.08, 3.99, 33.66], [-2.54, 1.21, 33.64], [-7.36, 2.93, 33.64], [-4.8, 0.17, 33.65], [-5.77, 3.97, 32.14], [-6.32, 1.19, 32.12], [-1.56, 5.07, 32.04], [-4.1, 2.22, 32.07], [-3.07, 3.92, 30.7], [-2.59, 1.2, 30.61], [-7.24, 2.93, 30.52], [-4.79, 0.05, 30.61], [-18.84, 4.03, 41.06], [-19.4, 1.25, 41.06], [-14.44, 5.04, 41.26], [-17.27, 2.26, 41.27], [-16.1, 4.01, 39.88], [-15.62, 1.23, 39.88], [-0.86, 2.95, 39.8], [-17.81, 0.17, 39.8], [-18.83, 3.99, 38.16], [-19.4, 1.21, 38.16], [-14.61, 5.04, 38.25], [-17.1, 2.26, 38.26], [-16.13, 3.99, 36.7], [-15.59, 1.22, 36.7], [-0.81, 2.94, 36.7], [-17.84, 0.16, 36.7], [-18.83, 3.99, 35.18], [-19.4, 1.21, 35.18], [-14.59, 5.03, 35.14], [-17.12, 2.26, 35.16], [-16.11, 3.98, 33.6], [-15.6, 1.2, 33.68], [-0.83, 2.96, 33.65], [-17.85, 0.16, 33.62], [-18.88, 4.02, 32.09], [-19.42, 1.24, 32.1], [-14.55, 4.96, 31.98], [-17.17, 2.23, 32.07], [-16.29, 3.86, 30.65], [-15.6, 1.08, 30.79], [-0.81, 2.96, 30.62], [-17.82, 0.11, 30.52]], "relaxed_positions_A": [[-13.69, 4.55, 7.47], [-15.65, 0.17, 6.73], [-15.64, 1.43, 8.85], [-13.69, 2.78, 9.0], [-13.69, 4.15, 10.95], [-15.65, 0.04, 10.89], [-15.65, 1.44, 12.88], [-13.69, 2.78, 12.88], [-13.69, 4.12, 14.84], [-15.65, 0.0, 14.84], [-15.65, 1.44, 16.79], [-13.69, 2.78, 16.79], [-13.69, 4.12, 18.75], [-15.65, 0.0, 18.75], [-15.65, 1.44, 20.7], [-13.69, 2.78, 20.7], [-13.69, 4.12, 22.66], [-15.65, 0.0, 22.66], [-15.64, 1.48, 24.6], [-13.66, 2.76, 24.59], [-13.64, 4.15, 26.5], [-15.6, 5.54, 26.47], [-15.57, 1.39, 28.39], [-13.58, 2.66, 28.31], [-9.78, 4.55, 7.47], [-11.74, 0.17, 6.73], [-11.73, 1.43, 8.85], [-9.78, 2.78, 9.0], [-9.78, 4.15, 10.95], [-11.73, 0.04, 10.89], [-11.74, 1.44, 12.88], [-9.78, 2.78, 12.88], [-9.78, 4.12, 14.84], [-11.74, 0.0, 14.84], [-11.74, 1.44, 16.79], [-9.78, 2.78, 16.79], [-9.78, 4.12, 18.75], [-11.74, 0.0, 18.75], [-11.74, 1.44, 20.7], [-9.78, 2.78, 20.7], [-9.78, 4.12, 22.66], [-11.74, 0.0, 22.66], [-11.72, 1.41, 24.6], [-9.77, 2.73, 24.58], [-9.74, 3.97, 26.57], [-11.64, 5.48, 26.51], [-11.74, 1.28, 28.48], [-9.89, 2.76, 28.67], [-5.87, 4.55, 7.47], [-7.82, 0.17, 6.73], [-7.82, 1.43, 8.85], [-5.86, 2.78, 9.0], [-5.86, 4.15, 10.95], [-7.82, 0.04, 10.89], [-7.82, 1.44, 12.88], [-5.87, 2.78, 12.88], [-5.87, 4.12, 14.84], [-7.82, 0.0, 14.84], [-7.82, 1.44, 16.79], [-5.87, 2.78, 16.79], [-5.87, 4.12, 18.75], [-7.82, 0.0, 18.75], [-7.82, 1.44, 20.7], [-5.87, 2.78, 20.7], [-5.87, 4.12, 22.66], [-7.82, 0.0, 22.66], [-7.82, 1.44, 24.59], [-5.85, 2.77, 24.61], [-5.88, 4.14, 26.54], [-7.87, 5.47, 26.46], [-7.93, 1.24, 28.4], [-6.15, 2.81, 28.47], [-1.96, 4.55, 7.47], [-3.91, 0.17, 6.73], [-3.91, 1.43, 8.85], [-1.95, 2.78, 9.0], [-1.95, 4.15, 10.95], [-3.91, 0.04, 10.89], [-3.91, 1.44, 12.88], [-1.96, 2.78, 12.88], [-1.96, 4.12, 14.84], [-3.91, 0.0, 14.84], [-3.91, 1.44, 16.79], [-1.96, 2.78, 16.79], [-1.96, 4.12, 18.75], [-3.91, 0.0, 18.75], [-3.91, 1.44, 20.7], [-1.96, 2.78, 20.7], [-1.96, 4.12, 22.66], [-3.91, 0.0, 22.66], [-3.89, 1.44, 24.63], [-1.95, 2.82, 24.68], [-1.95, 4.17, 26.68], [-3.94, 5.58, 26.62], [-4.35, 1.3, 28.63], [-2.21, 3.04, 28.88], [-17.61, 4.55, 7.47], [-19.56, 0.17, 6.73], [-19.55, 1.43, 8.85], [-17.6, 2.78, 9.0], [-17.6, 4.15, 10.95], [-19.56, 0.04, 10.89], [0.0, 1.44, 12.88], [-17.61, 2.78, 12.88], [-17.61, 4.12, 14.84], [0.0, 0.0, 14.84], [0.0, 1.44, 16.79], [-17.61, 2.78, 16.79], [-17.61, 4.12, 18.75], [0.0, 0.0, 18.75], [0.0, 1.44, 20.7], [-17.61, 2.78, 20.7], [-17.61, 4.12, 22.66], [0.0, 0.0, 22.66], [-0.01, 1.44, 24.64], [-17.62, 2.8, 24.64], [-17.59, 4.2, 26.57], [-19.56, 0.11, 26.7], [-18.79, 1.32, 28.7], [-17.2, 3.09, 28.59], [-12.35, 4.09, 41.07], [-12.91, 1.31, 41.06], [-7.96, 5.1, 41.27], [-10.79, 2.32, 41.27], [-9.61, 4.07, 39.88], [-9.13, 1.29, 39.88], [-13.94, 3.01, 39.8], [-11.32, 0.23, 39.81], [-12.34, 4.05, 38.17], [-12.92, 1.27, 38.17], [-8.13, 5.1, 38.25], [-10.62, 2.32, 38.26], [-9.64, 4.05, 36.7], [-9.1, 1.28, 36.7], [-13.89, 3.0, 36.7], [-11.36, 0.22, 36.7], [-12.35, 4.03, 35.16], [-12.89, 1.25, 35.16], [-8.13, 5.08, 35.14], [-10.63, 2.28, 35.13], [-9.63, 4.03, 33.59], [-9.11, 1.25, 33.58], [-13.9, 2.98, 33.6], [-11.36, 0.19, 33.58], [-12.36, 4.03, 32.03], [-12.94, 1.26, 32.14], [-8.04, 5.07, 32.0], [-10.7, 2.25, 31.96], [-9.62, 3.93, 30.66], [-8.93, 1.23, 30.67], [-14.02, 2.94, 30.49], [-11.31, 0.11, 30.49], [-5.83, 4.09, 41.07], [-6.39, 1.31, 41.06], [-1.44, 5.1, 41.27], [-4.27, 2.32, 41.27], [-3.09, 4.07, 39.88], [-2.61, 1.29, 39.88], [-7.42, 3.01, 39.8], [-4.8, 0.23, 39.81], [-5.82, 4.05, 38.17], [-6.4, 1.27, 38.17], [-1.61, 5.1, 38.25], [-4.1, 2.32, 38.26], [-3.12, 4.05, 36.7], [-2.58, 1.28, 36.7], [-7.37, 3.0, 36.7], [-4.84, 0.22, 36.7], [-5.84, 4.04, 35.18], [-6.4, 1.26, 35.18], [-1.59, 5.08, 35.16], [-4.11, 2.31, 35.16], [-3.12, 4.05, 33.63], [-2.59, 1.27, 33.59], [-7.4, 3.01, 33.64], [-4.82, 0.25, 33.64], [-5.79, 4.06, 32.17], [-6.39, 1.28, 32.15], [-1.57, 5.12, 32.01], [-4.16, 2.28, 32.05], [-3.14, 4.03, 30.73], [-2.63, 1.3, 30.6], [-7.25, 3.04, 30.51], [-4.92, 0.07, 30.54], [-18.87, 4.09, 41.07], [-19.43, 1.31, 41.06], [-14.48, 5.1, 41.27], [-17.31, 2.32, 41.27], [-16.13, 4.07, 39.88], [-15.65, 1.29, 39.88], [-0.9, 3.01, 39.8], [-17.84, 0.23, 39.81], [-18.86, 4.05, 38.17], [-19.44, 1.27, 38.17], [-14.65, 5.1, 38.25], [-17.14, 2.32, 38.26], [-16.16, 4.05, 36.7], [-15.62, 1.28, 36.7], [-0.85, 3.0, 36.7], [-17.88, 0.22, 36.7], [-18.87, 4.04, 35.17], [-19.43, 1.26, 35.18], [-14.62, 5.07, 35.14], [-17.16, 2.29, 35.16], [-16.16, 4.01, 33.61], [-15.63, 1.23, 33.69], [-0.89, 3.04, 33.63], [-17.87, 0.22, 33.62], [-18.9, 4.08, 32.09], [-19.5, 1.31, 32.17], [-14.57, 4.99, 31.97], [-17.23, 2.24, 32.06], [-16.31, 3.88, 30.7], [-15.63, 1.11, 30.82], [-0.75, 2.94, 30.56], [-17.85, 0.14, 30.51]], "largest_force_eV_per_A": 0.045}, "run_times": ["structure search with the learned potential PET-MAD and D3 (216 atoms): 346 s on 16 vCPUs (Intel Xeon).", "r²SCAN+rVV10 potentials and edges of a bulk crystal in our DFT code (4 atoms): 7 s on 16 vCPUs (Intel Xeon).", "HSE06 band edges of a bulk crystal in our DFT code (4 atoms): 6 s on 16 vCPUs (AMD EPYC).", "r²SCAN+rVV10 relaxation of a slab in our DFT code, 2 runs (216 atoms): 752 to 1,251 s each on 60 vCPUs (Intel Xeon).", "r²SCAN+rVV10 single point of a slab in our DFT code, 2 runs (216 atoms): 326 to 377 s each on 60 vCPUs (AMD EPYC, Intel Xeon).", "r²SCAN+rVV10 relaxation of a slab in our DFT code, 3 runs (96 to 120 atoms): 157 to 832 s each on 16 vCPUs (AMD EPYC, Intel Xeon).", "r²SCAN+rVV10 single point of a slab in our DFT code, 3 runs (96 to 120 atoms): 79 to 265 s each on 16 vCPUs (AMD EPYC, Intel Xeon)."]}